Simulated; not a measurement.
{"material": "P-3m1 PdTe₂(0001) on I4₁/amd TiO₂(101)", "family": "metals on semiconductors and insulators", "design": {"substrate": "TiO2 I4_1/amd", "film": "PdTe2", "fit": 1}, "method": "One abrupt interface between two stoichiometric slabs in vacuum, at 0 K, with the film strained to the substrate. Indices are on the axes of each space group's standard setting. Each crystal was relaxed beforehand in r²SCAN+rVV10 in VASP. The learned potential PET-MAD ranked its faces and endings, and with D3 chose the arrangement, and but for magnetic metals and some other magnets set the film's thinning and inner displacements and each slab's far face, which DFT holds as they are. r²SCAN+rVV10 in our DFT code (PAW, 480 eV, dipole correction) relaxed up to 6 Å on each side of the interface, and the same atoms of each slab alone, for up to three pairs of endings. The values are those of the pair with the highest work of separation less the cost of its two cuts, which is the potential's less what the bare slabs gain in DFT. Band edges are those of the unstrained bulk crystals in HSE06, plus any spin–orbit shift from r²SCAN in VASP, lined up by the atoms' potentials in each slab's middle, and followed to the interface along any field there.", "check_against_measurements": {"summary": "The barriers were compared with published measurements on 249 pairs, whatever face was measured and with a pair's two barriers related by its measured gap, and were 0.45 eV off for electrons and 0.53 for holes (root mean square), with the largest misses on wide gaps. Their differences between two substrates under one metal beat predicting none, though for electrons only narrowly without the gaps of over 5 eV, but those between two metals on one substrate didn't: they were 0.44 eV off against 0.38, though 70% of those measured at 0.2 eV or more had the right sign. The works were compared with those of 62 pairs, mostly from liquid drops on ceramics or glass and then raised by 28% (the median by which the solid metals' calculated surface energies exceed their liquids' measured surface tensions), and were 0.76 J/m² too high on average, most of all on nitrides, SiC and diamond, and their differences were worse than predicting none (1.04 against 0.54 J/m²). The dipole is unchecked. Where two metals' barriers were calculated to differ by 0.65 eV or more, the measured difference was typically a third of that, so a ranking of metals is the calculation's, and may not hold in real contacts. The 25 electron barriers that were calculated at 0.6 eV or less, with 1.5 eV or more for holes, were 0.5 eV too low on average. About a fifth of the library was added after this comparison: most of its magnets, ordered alloys and semimetals, every crystal of over 24 atoms, and those with Pr, Nd or a noble gas. Eleven electron barriers with those metals, seven of them Cr's, were then 0.77 eV off, or 0.43 without Cr on BN, which was 2.2 eV too low. Three more were stopped unfinished.", "properties": {"electron barrier": {"bar": "missed, with an error in a change of substrate of 0.63 eV, against a bar of 0.40 and 1.31 for predicting no change", "least_change_taken_as_resolved": "0.65 eV"}, "hole barrier": {"bar": "missed, with an error in a change of substrate of 0.80 eV, against a bar of 0.40 and 1.71 for predicting no change", "least_change_taken_as_resolved": "0.8 eV"}}, "failed": {"a barrier's change between two metals on one substrate": "an error of 0.44 eV, against a bar of 0.40 and 0.38 for predicting no change", "work of separation": "an error in a change of 1.04 J/m², against a bar of 0.45 and 0.54 for predicting no change"}}, "known_limit": "Against measurements of liquid metals on crystals with a gap, this method's works of separation did worse than predicting no change. They are those of ideal, clean faces, and can be many times the measured ones, above all on diamond, SiC and nitrides. Our DFT code often warns that a k-mesh, which is shifted off Γ, lacks the crystal's symmetry. For 107 bulk crystals with that warning, the HSE06 gaps were within 0.1 eV of VASP's. Its effect on the slabs is untested.", "warnings": ["Nothing tests how far the two crystals would react in time, or whether this interface could be grown. Other faces, endings or oxygen contents can give very different values."], "caution": "Some of these results are doubtful; see the notes after them.", "substrate": {"formula": "TiO2", "space_group": "I4_1/amd", "lattice_lengths_A": [3.785, 3.785, 9.516], "face": "(101)", "cells_in_the_ending": 1, "outer_planes_before_relaxing": "O, TiO at 0.8 Å, TiO at 1.5 Å, O at 2.3 Å", "on_the_relaxed_bare_face": "each element's outermost atom lies at a depth of 0.0 Å for O and 0.8 Å for Ti", "hse06_gap_eV": 3.59, "r2scan_rvv10_gap_without_spin_orbit_coupling_eV": 2.48, "spin_orbit_coupling_included": false, "bare_ionisation_energy_eV": 8.53, "bare_electron_affinity_eV": 4.94}, "film": {"formula": "PdTe2", "space_group": "P-3m1", "lattice_lengths_A": [4.056, 4.056, 5.169], "face": "(0001)", "cells_in_the_ending": 1, "outer_planes_before_relaxing": "Te, Pd at 1.4 Å, Te at 2.7 Å", "on_the_relaxed_bare_face": "each element's outermost atom lies at a depth of 0.0 Å for Te and 1.4 Å for Pd", "note": "The lattice lengths are the unstrained crystal's, and the bare levels the strained film's.", "bare_work_function_eV": 4.87}, "fit": "7 cells of PdTe₂(0001) on 5 of TiO₂(101), with [1-540] along [10-1], in 96.9 Å² and 243 atoms; the film is strained by +1.8% and −4.5% in the plane and +2.3% along its normal", "values": {"electron_barrier_eV": 0.33, "hole_barrier_eV": 3.26, "work_of_separation_J_per_m2": 0.37, "shortest_distance_across_A": 2.99, "interface_dipole_eV": -0.4}, "standard_errors": {"electron_barrier_eV": 0.2, "hole_barrier_eV": 0.2, "interface_dipole_eV": 0.2}, "definitions": {"electron_barrier_eV": "The substrate's conduction edge less the Fermi level.", "hole_barrier_eV": "The Fermi level less the substrate's valence edge.", "work_of_separation_J_per_m2": "The energy to part the interface into two relaxed slabs, with the film still strained.", "shortest_distance_across_A": "The shortest distance between an atom of the substrate and one of the film.", "interface_dipole_eV": "How far joining raises the film's levels against the substrate's, from where a common vacuum level puts them.", "standard_errors": "Rough allowances for tied endings, a field in a slab, charge in r²SCAN's bands or a semimetal's gap on the k-mesh. They aren't statistical, and leave out the method's own error."}, "search": ["the learned potential PET-MAD, with D3's dispersion, relaxed 32 placings, and has a work of separation of 0.37 J/m² for this one", "TiO₂ ends, before relaxing and in one cell of its face, in O, TiO at 0.8 Å, TiO at 1.5 Å, O at 2.3 Å", "PdTe₂ ends, before relaxing and in one cell of its face, in Te, Pd at 1.4 Å, Te at 2.7 Å"], "other_endings": [], "bonding": "shortest distance across 2.99 Å (Te–O, the film's atom first); contacts within 1.17 times their covalent radii and 0.7 Å of both atoms' shortest: Te–Ti 2.1 per nm² at 3.37–3.45 Å", "structure": {"cell_A": [[0.0, 10.242, 0.0], [-9.463, -5.121, 0.0], [0.0, 0.0, 50.4]], "symbols": "O Ti O O Ti O O Ti O O Ti O O Ti O O Ti O O Ti O O Ti O O Ti O O Ti O O Ti O O Ti O O Ti O O Ti O O Ti O O Ti O O Ti O O Ti O O Ti O O Ti O O Ti O O Ti O O Ti O O Ti O O Ti O O Ti O O Ti O O Ti O O Ti O O Ti O O Ti O O Ti O O Ti O O Ti O O Ti O O Ti O O Ti O O Ti O O Ti O O Ti O O Ti O O Ti O O Ti O O Ti O O Ti O O Ti O O Ti O O Ti O O Ti O O Ti O O Ti O O Ti O O Ti O O Ti O O Ti O O Ti O O Ti O O Ti O O Ti O O Ti O Te Pd Te Te Pd Te Te Pd Te Te Pd Te Te Pd Te Te Pd Te Te Pd Te Te Pd Te Te Pd Te Te Pd Te Te Pd Te Te Pd Te Te Pd Te Te Pd Te Te Pd Te Te Pd Te Te Pd Te Te Pd Te Te Pd Te Te Pd Te Te Pd Te", "substrate_atoms": 180, "positions_from_the_learned_potential_A": [[-7.57, 0.95, 7.39], [-7.57, 2.56, 8.24], [-5.68, 3.06, 8.02], [-7.57, 4.52, 8.79], [-5.69, 4.89, 8.81], [-7.57, 1.63, 9.75], [-5.68, 4.5, 10.85], [-7.57, 1.14, 11.64], [-5.68, 1.54, 11.77], [-7.57, 3.02, 12.33], [-5.68, 3.39, 12.47], [-7.57, 0.11, 13.21], [-5.68, 3.05, 14.38], [-5.68, 4.9, 15.11], [-5.68, 0.14, 15.26], [-7.57, 1.62, 15.84], [-5.68, 1.99, 15.99], [-5.68, 3.83, 16.72], [-5.68, 1.65, 17.89], [-5.68, 3.5, 18.63], [-7.57, 3.86, 18.77], [-7.57, 0.22, 19.36], [-5.68, 0.59, 19.51], [-5.68, 2.43, 20.24], [-5.68, 0.25, 21.41], [-5.68, 2.1, 22.14], [-7.57, 2.45, 22.28], [-5.68, 3.94, 22.85], [-7.57, 4.33, 22.95], [-5.68, 0.97, 23.78], [-7.56, 3.86, 24.85], [-5.68, 0.59, 25.77], [-7.57, 0.97, 25.85], [-5.67, 2.43, 26.54], [-7.56, 2.94, 26.37], [-7.58, 4.58, 27.21], [-3.79, 0.95, 7.39], [-3.79, 2.56, 8.24], [-1.89, 3.06, 8.02], [-3.79, 4.52, 8.79], [-1.9, 4.89, 8.81], [-3.79, 1.63, 9.75], [-1.89, 4.5, 10.85], [-3.78, 1.14, 11.64], [-1.89, 1.54, 11.77], [-3.79, 3.02, 12.33], [-1.89, 3.39, 12.47], [-3.79, 0.11, 13.21], [-1.89, 3.05, 14.38], [-1.89, 4.9, 15.11], [-1.89, 0.14, 15.26], [-3.79, 1.62, 15.84], [-1.89, 1.99, 15.99], [-1.89, 3.83, 16.72], [-1.89, 1.65, 17.89], [-1.89, 3.5, 18.63], [-3.79, 3.86, 18.77], [-3.79, 0.22, 19.36], [-1.89, 0.59, 19.51], [-1.89, 2.43, 20.24], [-1.89, 0.25, 21.41], [-1.89, 2.1, 22.14], [-3.79, 2.45, 22.28], [-1.89, 3.94, 22.84], [-3.78, 4.33, 22.95], [-1.9, 0.98, 23.77], [-3.77, 3.86, 24.85], [-1.9, 0.6, 25.77], [-3.79, 0.97, 25.84], [-1.9, 2.43, 26.58], [-3.79, 2.93, 26.35], [-3.84, 4.55, 27.21], [-5.68, 6.07, 7.39], [-5.68, -2.56, 8.24], [-3.79, 8.18, 8.02], [-5.68, -0.61, 8.79], [-3.79, -0.23, 8.81], [-5.68, 6.75, 9.75], [-3.79, -0.62, 10.85], [-5.67, 6.26, 11.64], [-3.79, 6.66, 11.77], [-5.68, -2.1, 12.33], [-3.79, -1.74, 12.47], [-5.68, 5.23, 13.21], [-3.79, 8.17, 14.38], [-3.79, -0.22, 15.11], [-3.79, 5.26, 15.26], [-5.68, 6.74, 15.84], [-3.79, 7.11, 15.99], [-3.79, -1.29, 16.72], [-3.79, 6.77, 17.89], [-3.79, -1.62, 18.63], [-5.68, -1.26, 18.77], [-5.68, 5.34, 19.36], [-3.79, 5.71, 19.51], [-3.79, 7.55, 20.24], [-3.79, 5.38, 21.41], [-3.79, 7.22, 22.14], [-5.68, -2.67, 22.28], [-3.78, -1.19, 22.86], [-5.67, -0.79, 22.96], [-3.78, 6.1, 23.77], [-5.68, -1.27, 24.88], [-3.79, 5.74, 25.76], [-5.68, 6.11, 25.81], [-3.78, 7.56, 26.59], [-5.68, -2.2, 26.41], [-5.69, -0.57, 27.24], [-0.0, 0.95, 7.39], [-0.0, 2.56, 8.24], [-7.57, -2.06, 8.02], [-0.0, 4.52, 8.79], [-7.58, -0.23, 8.81], [-0.0, 1.63, 9.75], [-7.57, -0.62, 10.85], [-9.46, -3.98, 11.64], [-7.57, -3.58, 11.77], [-0.0, 3.02, 12.33], [-7.57, -1.74, 12.47], [-0.0, 0.11, 13.21], [-7.57, -2.07, 14.38], [-7.57, -0.22, 15.11], [-7.57, 5.26, 15.26], [-0.0, 1.62, 15.84], [-7.57, -3.13, 15.99], [-7.57, -1.29, 16.72], [-7.57, -3.47, 17.89], [-7.57, -1.62, 18.63], [0.0, 3.86, 18.77], [-0.0, 0.22, 19.36], [-7.57, 5.71, 19.51], [-7.57, -2.69, 20.24], [-7.57, 5.38, 21.41], [-7.57, -3.02, 22.14], [-9.46, -2.68, 22.28], [-7.57, -1.19, 22.85], [-9.46, -0.79, 22.95], [-7.57, 6.1, 23.77], [-9.46, -1.27, 24.86], [-7.57, 5.74, 25.76], [-0.01, 0.99, 25.81], [-7.58, -2.68, 26.6], [-0.01, 2.93, 26.38], [-0.05, 4.55, 27.23], [-1.9, 6.07, 7.39], [-1.9, 7.68, 8.24], [-0.0, 8.18, 8.02], [-1.9, -0.61, 8.79], [-0.01, 10.01, 8.81], [-1.89, 6.75, 9.75], [-0.0, 9.62, 10.85], [-1.89, 6.26, 11.64], [-9.46, 1.54, 11.77], [-1.89, 8.14, 12.33], [0.0, 8.51, 12.47], [-1.89, 5.23, 13.21], [0.0, 8.17, 14.38], [0.0, 10.02, 15.11], [0.0, 5.26, 15.26], [-1.89, 6.74, 15.84], [0.0, 7.11, 15.99], [0.0, 8.95, 16.72], [0.0, 6.77, 17.89], [0.0, 8.62, 18.63], [-1.89, 8.99, 18.77], [-1.89, 5.34, 19.36], [0.0, 5.71, 19.51], [0.0, 7.55, 20.24], [0.0, 5.38, 21.41], [0.0, 7.22, 22.14], [-1.89, 7.57, 22.28], [-9.46, 3.93, 22.85], [-1.89, -0.79, 22.96], [-9.46, 0.97, 23.78], [-1.9, 8.97, 24.88], [-0.0, 5.73, 25.77], [-1.9, 6.1, 25.83], [-9.45, 2.44, 26.56], [-1.88, 8.05, 26.41], [-1.88, -0.55, 27.23], [-6.47, 1.23, 43.01], [-5.98, -1.01, 41.61], [-4.15, 0.41, 40.23], [-6.37, 1.06, 37.74], [-5.89, -1.17, 36.34], [-4.06, 0.26, 34.94], [-6.29, 0.91, 32.45], [-5.76, -1.33, 31.11], [-3.93, 0.08, 29.7], [-9.17, 4.16, 43.01], [-8.69, 1.92, 41.61], [-6.85, 3.33, 40.23], [-9.07, 3.99, 37.74], [-8.59, 1.76, 36.34], [-6.76, 3.18, 34.94], [-8.96, 3.84, 32.45], [-8.51, 1.58, 31.07], [-6.67, 2.99, 29.73], [-5.12, 4.89, 43.01], [-4.63, 2.65, 41.61], [-2.8, 4.06, 40.23], [-5.01, 4.72, 37.74], [-4.54, 2.49, 36.34], [-2.7, 3.91, 34.94], [-4.93, 4.58, 32.46], [-4.43, 2.32, 31.09], [-2.55, 3.72, 29.75], [-2.41, 1.96, 43.01], [-1.93, -0.28, 41.61], [-0.1, 1.14, 40.23], [-2.31, 1.8, 37.74], [-1.83, -0.44, 36.34], [-0.0, 0.99, 34.94], [-2.21, 1.64, 32.44], [-1.72, -0.58, 31.07], [-9.36, -4.26, 29.65], [-7.82, -2.43, 43.01], [-7.34, 5.57, 41.61], [-5.5, 6.99, 40.23], [-7.72, -2.59, 37.74], [-7.24, 5.42, 36.34], [-5.41, 6.84, 34.94], [-7.59, -2.75, 32.46], [-7.15, 5.27, 31.04], [-5.34, 6.71, 29.64], [-3.76, -1.69, 43.01], [-3.28, 6.31, 41.61], [-1.45, 7.72, 40.23], [-3.66, -1.86, 37.74], [-3.18, 6.15, 36.34], [-1.35, 7.57, 34.94], [-3.52, 8.23, 32.46], [-3.11, 5.99, 31.05], [-1.3, 7.4, 29.67], [-1.06, 5.62, 43.01], [-0.58, 3.38, 41.61], [-8.21, -0.33, 40.23], [-0.96, 5.45, 37.74], [-0.48, 3.22, 36.34], [-8.11, -0.48, 34.94], [-0.89, 5.31, 32.47], [-0.36, 3.06, 31.12], [-7.95, -0.69, 29.73]], "relaxed_positions_A": [[-7.57, 0.95, 7.39], [-7.57, 2.56, 8.24], [-5.68, 3.06, 8.02], [-7.57, 4.52, 8.79], [-5.69, 4.89, 8.81], [-7.57, 1.63, 9.75], [-5.68, 4.5, 10.85], [-7.57, 1.14, 11.64], [-5.68, 1.54, 11.77], [-7.57, 3.02, 12.33], [-5.68, 3.39, 12.47], [-7.57, 0.11, 13.21], [-5.68, 3.05, 14.38], [-5.68, 4.9, 15.11], [-5.68, 0.14, 15.26], [-7.57, 1.62, 15.84], [-5.68, 1.99, 15.99], [-5.68, 3.83, 16.72], [-5.68, 1.65, 17.89], [-5.68, 3.5, 18.63], [-7.57, 3.86, 18.77], [-7.57, 0.22, 19.36], [-5.68, 0.59, 19.51], [-5.68, 2.43, 20.24], [-5.68, 0.25, 21.41], [-5.68, 2.1, 22.14], [-7.57, 2.45, 22.27], [-5.68, 3.94, 22.85], [-7.57, 4.34, 22.97], [-5.68, 0.98, 23.77], [-7.55, 3.87, 24.87], [-5.68, 0.62, 25.78], [-7.57, 0.99, 25.85], [-5.67, 2.45, 26.54], [-7.56, 2.96, 26.41], [-7.59, 4.61, 27.21], [-3.79, 0.95, 7.39], [-3.79, 2.56, 8.24], [-1.89, 3.06, 8.02], [-3.79, 4.52, 8.79], [-1.9, 4.89, 8.81], [-3.79, 1.63, 9.75], [-1.89, 4.5, 10.85], [-3.78, 1.14, 11.64], [-1.89, 1.54, 11.77], [-3.79, 3.02, 12.33], [-1.89, 3.39, 12.47], [-3.79, 0.11, 13.21], [-1.89, 3.05, 14.38], [-1.89, 4.9, 15.11], [-1.89, 0.14, 15.26], [-3.79, 1.62, 15.84], [-1.89, 1.99, 15.99], [-1.89, 3.83, 16.72], [-1.89, 1.65, 17.89], [-1.89, 3.5, 18.63], [-3.79, 3.86, 18.77], [-3.79, 0.22, 19.36], [-1.89, 0.59, 19.51], [-1.89, 2.43, 20.24], [-1.89, 0.25, 21.41], [-1.89, 2.1, 22.14], [-3.79, 2.45, 22.27], [-1.89, 3.94, 22.85], [-3.78, 4.34, 22.96], [-1.9, 0.99, 23.77], [-3.76, 3.87, 24.86], [-1.9, 0.62, 25.77], [-3.79, 0.99, 25.83], [-1.9, 2.45, 26.57], [-3.79, 2.96, 26.37], [-3.84, 4.58, 27.21], [-5.68, 6.07, 7.39], [-5.68, -2.56, 8.24], [-3.79, 8.18, 8.02], [-5.68, -0.61, 8.79], [-3.79, -0.23, 8.81], [-5.68, 6.75, 9.75], [-3.79, -0.62, 10.85], [-5.67, 6.26, 11.64], [-3.79, 6.66, 11.77], [-5.68, -2.1, 12.33], [-3.79, -1.74, 12.47], [-5.68, 5.23, 13.21], [-3.79, 8.17, 14.38], [-3.79, -0.22, 15.11], [-3.79, 5.26, 15.26], [-5.68, 6.74, 15.84], [-3.79, 7.11, 15.99], [-3.79, -1.29, 16.72], [-3.79, 6.77, 17.89], [-3.79, -1.62, 18.63], [-5.68, -1.26, 18.77], [-5.68, 5.34, 19.36], [-3.79, 5.71, 19.51], [-3.79, 7.55, 20.24], [-3.79, 5.38, 21.41], [-3.79, 7.22, 22.14], [-5.68, -2.67, 22.27], [-3.79, -1.19, 22.86], [-5.68, -0.78, 22.98], [-3.78, 6.11, 23.77], [-5.68, -1.25, 24.89], [-3.79, 5.77, 25.77], [-5.68, 6.14, 25.8], [-3.78, 7.58, 26.59], [-5.68, -2.17, 26.43], [-5.69, -0.54, 27.25], [-0.0, 0.95, 7.39], [-0.0, 2.56, 8.24], [-7.57, -2.06, 8.02], [-0.0, 4.52, 8.79], [-7.58, -0.23, 8.81], [-0.0, 1.63, 9.75], [-7.57, -0.62, 10.85], [-9.46, -3.98, 11.64], [-7.57, -3.58, 11.77], [0.0, 3.02, 12.33], [-7.57, -1.74, 12.47], [0.0, 0.11, 13.21], [-7.57, -2.07, 14.38], [-7.57, -0.22, 15.11], [-7.57, 5.26, 15.26], [0.0, 1.62, 15.84], [-7.57, -3.13, 15.99], [-7.57, -1.29, 16.72], [-7.57, -3.47, 17.89], [-7.57, -1.62, 18.63], [0.0, 3.86, 18.77], [0.0, 0.22, 19.36], [-7.57, 5.71, 19.51], [-7.57, -2.69, 20.24], [-7.57, 5.38, 21.41], [-7.57, -3.02, 22.14], [-9.46, -2.67, 22.27], [-7.57, -1.18, 22.86], [-9.46, -0.78, 22.97], [-7.58, 6.11, 23.76], [-9.45, -1.25, 24.87], [-7.57, 5.76, 25.77], [-0.01, 1.01, 25.8], [-7.58, -2.67, 26.6], [-0.01, 2.95, 26.39], [-0.05, 4.57, 27.23], [-1.9, 6.07, 7.39], [-1.9, 7.68, 8.24], [-0.0, 8.18, 8.02], [-1.9, -0.61, 8.79], [-0.01, 10.01, 8.81], [-1.89, 6.75, 9.75], [-0.0, 9.62, 10.85], [-1.89, 6.26, 11.64], [-9.46, 1.54, 11.77], [-1.89, 8.14, 12.33], [0.0, 8.51, 12.47], [-1.89, 5.23, 13.21], [0.0, 8.17, 14.38], [0.0, 10.02, 15.11], [0.0, 5.26, 15.26], [-1.89, 6.74, 15.84], [0.0, 7.11, 15.99], [0.0, 8.95, 16.72], [0.0, 6.77, 17.89], [0.0, 8.62, 18.63], [-1.89, 8.99, 18.77], [-1.89, 5.34, 19.36], [0.0, 5.71, 19.51], [0.0, 7.55, 20.24], [0.0, 5.38, 21.41], [0.0, 7.22, 22.14], [-1.89, 7.57, 22.27], [-9.46, 3.93, 22.86], [-1.89, -0.78, 22.99], [-9.46, 0.98, 23.77], [-1.89, 8.99, 24.89], [-0.0, 5.75, 25.77], [-1.89, 6.13, 25.83], [-9.45, 2.46, 26.56], [-1.88, 8.08, 26.44], [-1.88, -0.52, 27.24], [-6.38, 1.24, 43.03], [-5.9, -1.01, 41.63], [-4.07, 0.41, 40.25], [-6.28, 1.07, 37.76], [-5.8, -1.16, 36.36], [-3.97, 0.26, 34.96], [-6.29, 0.91, 32.49], [-5.76, -1.32, 31.15], [-3.93, 0.08, 29.73], [-9.09, 4.16, 43.03], [-8.6, 1.92, 41.63], [-6.77, 3.34, 40.25], [-8.98, 4.0, 37.76], [-8.51, 1.76, 36.36], [-6.68, 3.19, 34.96], [-8.97, 3.85, 32.48], [-8.51, 1.58, 31.12], [-6.68, 2.97, 29.74], [-5.03, 4.9, 43.03], [-4.55, 2.65, 41.63], [-2.71, 4.07, 40.25], [-4.93, 4.73, 37.76], [-4.45, 2.49, 36.36], [-2.62, 3.92, 34.96], [-4.95, 4.58, 32.48], [-4.43, 2.32, 31.13], [-2.55, 3.71, 29.78], [-2.33, 1.97, 43.03], [-1.84, -0.27, 41.63], [-0.01, 1.14, 40.25], [-2.22, 1.8, 37.76], [-1.75, -0.43, 36.36], [0.08, 0.99, 34.96], [-2.22, 1.64, 32.48], [-1.73, -0.58, 31.1], [-9.37, -4.26, 29.69], [-7.73, -2.42, 43.03], [-7.25, 5.58, 41.63], [-5.42, 6.99, 40.25], [-7.63, -2.59, 37.76], [-7.15, 5.42, 36.36], [-5.32, 6.85, 34.96], [-7.6, -2.75, 32.51], [-7.16, 5.27, 31.07], [-5.34, 6.71, 29.67], [-3.68, -1.69, 43.03], [-3.2, 6.31, 41.63], [-1.36, 7.73, 40.25], [-3.58, -1.86, 37.76], [-3.1, 6.15, 36.36], [-1.27, 7.58, 34.96], [-3.54, 8.23, 32.5], [-3.11, 5.99, 31.09], [-1.31, 7.4, 29.69], [-0.98, 5.63, 43.03], [-0.49, 3.38, 41.63], [-8.12, -0.32, 40.25], [-0.87, 5.46, 37.76], [-0.39, 3.23, 36.36], [-8.03, -0.47, 34.96], [-0.9, 5.31, 32.5], [-0.35, 3.06, 31.16], [-7.95, -0.67, 29.77]], "largest_force_eV_per_A": 0.014}, "notes_on_the_results": {"warnings": ["The Fermi level has reached r²SCAN's own conduction band, whose carriers hold it back, so the barriers are less sure. The edges are read just behind the relaxed atoms."]}, "run_times": ["structure search with the learned potential PET-MAD and D3 (243 atoms): 489 s on 16 vCPUs (AMD EPYC).", "r²SCAN+rVV10 potentials and edges of a bulk crystal in our DFT code (6 atoms): 7 s on 16 vCPUs (Intel Xeon).", "HSE06 band edges of a bulk crystal in our DFT code (6 atoms): 8 s on 16 vCPUs (AMD EPYC).", "r²SCAN+rVV10 relaxation of a slab in our DFT code, 3 runs (63 to 243 atoms): 97 to 895 s each on 16 vCPUs (AMD EPYC, Intel Xeon).", "r²SCAN+rVV10 single point of a slab in our DFT code (243 atoms): 932 s on 60 vCPUs (Intel Xeon).", "r²SCAN+rVV10 single point of a slab in our DFT code, 2 runs (63 to 180 atoms): 91 to 428 s each on 16 vCPUs (AMD EPYC, Intel Xeon)."]}